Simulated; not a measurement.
{"film": "amorphous In–Sn–Zn oxide (In:Sn:Zn = 3:1:2)", "defect": "an oxygen vacancy", "series": "Oxygen vacancies in amorphous In–Sn–Zn oxide (In:Sn:Zn = 3:1:2), from site to site", "method": "Plane-wave PAW DFT in our DFT code, at the one k-point (¼, ¼, ¼) and at the film's own fixed lattice. r²SCAN found the structures, with the middle of a smooth cutoff at 330 eV in the searches and then at 540 eV. HSE06, DD-PBE0 and HISS are single points at those structures, at 510 eV. DD-PBE0 has 1/ε∞ = 0.251 of exact exchange, by the film's calculated ε∞, and HISS is a double range-separated hybrid. An even number of electrons was relaxed without spin, and then tested for a lower magnetic state in r²SCAN, but in the hybrids only at saddles with a narrow gap. \"HSE06, relaxed\" is no single point, but has each structure converged again in HSE06. At each charge DFT relaxed starting structures about the site, and for a full shell that stayed there a learned potential proposed more. The lowest form at the site was taken, which needn't be the lowest in the cell. Where hops were searched, it then settled, step by step, into any lower minimum that it reaches with its electrons kept, either over less than 0.2 eV or, if that minimum is no hop away, by a way no higher than its lowest hop. Values are for the settled form unless they say otherwise. A vacancy lies at that O site of the perfect film which is left over when all O are matched to those by the least movement, so it can move while trapped electrons stay on some of the same metals. An ionised one often settles at another site, and its main level then includes that move. Annealing, which wasn't done, would let an ionised one find lower sites and the glass close up further about it, and so raise its levels. Where no other start held two electrons, some moved metals or an O by 1 to 3 Å to make room for them, and how fast such a form arises is unknown. A hop moves an O or H by over 1.5 Å to another site, or changes what an H is bonded to. It keeps any trapped electrons at every minimum and saddle on its way, and in r²SCAN has a barrier back of at least 0.15 eV. Its barrier is r²SCAN's highest saddle over the start, with no zero-point energy or correction for images. Where it has several, those within 0.1 eV of that one were tested too, and some lower ones, as where its prefactor is large. Its rate adds the waiting time over any of them that lengthens the wait by a quarter or more in some method. An untested one may still be the slowest. A rate is along that one way, and counts no time in any minimum but the start. A hop's end may fall further. A single hop may be undone, so these aren't the activation energies of diffusion. Climbing-image nudged elastic bands (NEBs) ran towards the likeliest neighbouring minima. A saddle was sought at each hump, and any that converged was relaxed down both sides, until saddles, or NEBs with no hump, joined the two ends, or a few rounds had run. The lowest hops found are given, with each sort of end in turn. Rates are from harmonic transition-state theory with quantum modes and no thermal expansion, times Skodje and Truhlar's tunnelling factor for a parabolic barrier. A prefactor is one saddle's rate divided by exp(−barrier/kT), so it includes the zero-point energy, which the barrier leaves out. Every method's rate has r²SCAN's prefactor, in which any other mode within 15 cm⁻¹ of zero counts as 15. The modes are the whole cell's, at the lower cutoff. Structures and charges are r²SCAN's. A metal counts as bonded to O and to H within 2.65 and 2.45 Å for In, 2.6 and 2.35 Å for Sn and 2.5 and 2.25 Å for Zn. A bond to O is broken or made if it passes that by 0.15 Å on both sides. Coordinates are in Å from the O, the vacant site, the H or the middle of two H.", "film's_making": "The film is modelled by 6 cubic and periodic cells of 145 atoms, with no surface and no hydrogen of their own. They're fully oxidised (In at +3, Sn at +4, Zn at +2), so no cation dopes them, and they have no carriers. A learned potential cooled each from a melt, at 30 K/ps from 1,900 to 700 K, at no pressure. Its cations began mixed at random, and cells so small can't show whether they would separate. r²SCAN relaxed the cells to zero pressure, though a cube keeps a shear stress, mostly of 1 to 2 GPa, and aged them: it put a vacancy (neutral, and +2) or a proton at each O, or a hydride beside each metal atom, relaxed, undid that and relaxed again, and kept forms that were over 0.04 eV lower with no O–O or metal–metal bond. A wider search can still find lower ones. A sputtered or ALD film isn't made so, and its structure may differ.", "known_errors": "A random sample of defects was repeated, across some tens of amorphous oxides of In or Sn with various other cations. At the same structures, 55 r²SCAN barriers differed in VASP by 0.04 eV (root mean square; 5% of their mean). Against the RPA at the same structures, 227 barriers differed by 14% of their mean in r²SCAN, 8% in HSE06, 7% in DD-PBE0 and 18% in HISS (root mean squares). On average r²SCAN's were 7% lower, and HISS's 7% higher. The following tests are of the same methods in amorphous In–Ga–Zn oxides, and not in this film. At 34 sites r²SCAN's search was repeated with twice the effort and another seed. Of their 50 lowest barriers, 37 stayed within 0.05 eV. The rest moved by a median of 24%, and three several-fold, mostly as the defect began in another form. At the full cutoff and with opposite finite differences, 12 hops' r²SCAN prefactors moved by 0.08 of a decade (root mean square; 20%), but the harmonic approximation itself wasn't tested. Converged again in cells eight times as large, in r²SCAN at the lower cutoff, 61 barriers moved by 0.10 eV (root mean square; 12% of their mean), and most where the defect rearranges the film widely. Nine more had saddles whose filled level lay over r²SCAN's conduction edge or within 0.3 eV of it, and at least four of those ionised. Even with their electrons kept at the defect, the nine fell by 25% on average (17% in HSE06 at those structures), and two by over 75%. ", "lab_check": "Nothing that this method gives for defects in this film has been checked against measurements. Against six measured amorphous oxides with Sn or Mg, HSE06's gaps were on average 31% too narrow, and HISS's and DD-PBE0's 12 and 15% off (root mean squares). What follows is of the same method in oxides of In, Ga and Zn alone. We found no measured barrier or rate that is known to be this defect's, so these values are unchecked. Models of films' anneals and transistors' drift that were built on like calculations have missed their tests against measurements.", "cell": {"atoms": "In30 Sn10 Zn20 O85", "side_Å": 12.29, "film's_density_g/cm³": 6.55}, "site": "cell 2, site 88 (InSnZn2), an O that was chosen at random, apart from its cell's others", "charges": [{"charge": "+2", "start": {"vacant_O_site_in_the_perfect_film": {"its_metals_(and_how_many_O_each_has)": "Sn at 2.02 Å (5 O), In at 2.10 Å (5 O), Zn at 2.23 Å (6 O), Zn at 2.25 Å (5 O)", "Bader_charge_e": -1.26, "electron's_potential_energy_over_the_mean_at_O_eV": 0.19}}, "search": "13 relaxations at neighbouring places, 35 NEBs and 35 saddles", "hops": [{"hop": "the vacancy moves", "saddles_on_the_way": 2, "film's_change": {"furthest_move": "O by 2.66 Å", "move_over_0.5_Å": "8 O, 2 Zn, 2 Sn and 1 In", "bonds_broken": "2 In–O, 3 Sn–O and 5 Zn–O", "bonds_made": "2 In–O, 1 Sn–O and 5 Zn–O"}, "saddle": {"its_unstable_mode_moves_most": "O", "moving_O's_metals": "Zn at 1.93 Å (5 O), Sn at 1.99 Å (5 O), Zn at 2.21 Å (5 O)", "atoms_within_3.5_Å_of_the_moving_O_xyz": "O 0.00 0.00 0.00; Zn -1.74 -0.61 0.55; Sn -0.35 1.82 -0.74; Zn 0.78 -2.06 0.01; O -2.33 1.30 -0.44; O 2.28 -1.30 -0.99; O -1.17 -2.61 0.34; O 1.56 2.49 -0.04; O -0.87 2.94 0.90; In 0.68 2.38 2.14; O -0.07 1.97 -2.71; In -1.21 -0.81 -3.03; Zn -1.15 -0.01 3.26; O 1.43 -2.56 1.87; Zn 2.84 1.62 -1.20", "imaginary_wavenumber_cm⁻¹": 85}, "end": {"metals_about_the_emptied_site": "InZn2"}, "end_over_the_start_eV": {"r²SCAN": 0.41, "HSE06": 0.33, "DD-PBE0": 0.33, "HISS": 0.22}, "barrier_eV": {"r²SCAN": 0.97, "HSE06": 0.92, "DD-PBE0": 0.92, "HISS": 0.88}, "barrier's_range_across_methods": {"eV": 0.1, "percent_of_their_mean": 11}, "zero-point_change_eV": 0.01, "rates": {"100 °C": {"prefactor_THz": 1.2, "log10_of_the_rate_per_second": {"r²SCAN": -1.1, "HSE06": -0.3, "DD-PBE0": -0.4, "HISS": 0.3}, "range_in_decades": 1.3}, "250 °C": {"prefactor_THz": 1.3, "log10_of_the_rate_per_second": {"r²SCAN": 2.8, "HSE06": 3.3, "DD-PBE0": 3.2, "HISS": 3.7}, "range_in_decades": 0.9}, "400 °C": {"prefactor_THz": 1.4, "log10_of_the_rate_per_second": {"r²SCAN": 4.9, "HSE06": 5.3, "DD-PBE0": 5.2, "HISS": 5.6}, "range_in_decades": 0.7}}}, {"hop": "the vacancy moves", "saddles_on_the_way": 3, "at_the_highest": "a rearrangement on the way", "film's_change": {"furthest_move": "O by 2.34 Å", "move_over_0.5_Å": "6 O, 1 Zn, 1 Sn and 1 In", "bonds_broken": "2 In–O, 3 Sn–O and 3 Zn–O", "bonds_made": "2 In–O, 2 Sn–O and 3 Zn–O"}, "saddle": {"its_unstable_mode_moves_most": "O", "moving_O's_metals": "Zn at 1.91 Å (5 O), Zn at 1.93 Å (4 O), In at 2.11 Å (5 O)", "atoms_within_3.5_Å_of_the_moving_O_xyz": "O 0.00 0.00 0.00; Zn -1.03 0.85 1.36; Zn 1.64 -0.78 0.64; In -0.41 0.48 -2.02; O -2.70 0.01 -0.07; O -1.08 -1.65 -1.92; O 0.65 1.92 1.96; Sn -2.20 -1.89 -0.28; O 1.36 -0.43 -2.65; O -1.54 2.57 0.36; O 3.04 0.23 -0.25; Sn 0.44 3.10 0.22; O 1.78 -2.58 -0.56; Zn 0.82 -2.31 -2.24; O 1.95 -1.38 2.48", "imaginary_wavenumber_cm⁻¹": 99}, "end": {"metals_about_the_emptied_site": "InSnZn2"}, "end_over_the_start_eV": {"r²SCAN": 0.74, "HSE06": 0.61, "DD-PBE0": 0.61, "HISS": 0.45}, "barrier_eV": {"r²SCAN": 1.2, "HSE06": 1.08, "DD-PBE0": 1.08, "HISS": 0.93}, "barrier's_range_across_methods": {"eV": 0.26, "percent_of_their_mean": 25}, "zero-point_change_eV": 0.03, "other_saddles_that_slow_it": [{"over_r²SCAN's_highest_eV": {"r²SCAN": -0.16, "HSE06": -0.12, "DD-PBE0": -0.12, "HISS": -0.06}, "imaginary_wavenumber_cm⁻¹": 96, "zero-point_change_eV": 0.02, "prefactor_THz": {"100 °C": 0.65, "250 °C": 0.75, "400 °C": 0.8}}], "rates": {"100 °C": {"prefactor_THz": 0.74, "log10_of_the_rate_per_second": {"r²SCAN": -4.3, "HSE06": -2.7, "DD-PBE0": -2.7, "HISS": -0.8}, "range_in_decades": 3.5}, "250 °C": {"prefactor_THz": 0.9, "log10_of_the_rate_per_second": {"r²SCAN": 0.4, "HSE06": 1.5, "DD-PBE0": 1.5, "HISS": 2.8}, "range_in_decades": 2.4}, "400 °C": {"prefactor_THz": 0.98, "log10_of_the_rate_per_second": {"r²SCAN": 3.0, "HSE06": 3.8, "DD-PBE0": 3.8, "HISS": 4.8}, "range_in_decades": 1.8}}, "notes": ["Its rates count the other saddle given too, while the barrier and the prefactor beside them are those of r²SCAN's highest alone. A height over it is from single points at both saddles, as the search left them, with spin tested only at a narrow gap."]}, {"hop": "the vacancy moves", "saddles_on_the_way": 3, "film's_change": {"furthest_move": "O by 3.13 Å", "move_over_0.5_Å": "8 O, 1 Zn, 1 Sn and 2 In", "bonds_broken": "5 In–O, 2 Sn–O and 2 Zn–O", "bonds_made": "2 In–O, 2 Sn–O and 5 Zn–O"}, "saddle": {"its_unstable_mode_moves_most": "O", "moving_O's_metals": "In at 2.07 Å (5 O), In at 2.09 Å (5 O), In at 2.51 Å (6 O)", "atoms_within_3.5_Å_of_the_moving_O_xyz": "O 0.00 0.00 0.00; In -0.21 1.79 -1.02; In 0.87 -1.89 -0.23; In -2.09 -0.42 1.32; Sn 1.27 0.28 2.41; O -0.98 2.43 0.93; O 1.43 -1.61 1.77; O -0.70 0.14 2.72; O -0.10 -2.38 -2.10; In 0.13 -0.65 -3.25; O -2.30 1.97 -1.51; O -0.11 1.40 -3.10; O -3.25 -1.27 -0.15; O -1.55 -2.39 2.03", "imaginary_wavenumber_cm⁻¹": 99}, "end": {"metals_about_the_emptied_site": "In3"}, "end_over_the_start_eV": {"r²SCAN": 0.54, "HSE06": 0.36, "DD-PBE0": 0.36, "HISS": 0.19}, "barrier_eV": {"r²SCAN": 1.36, "HSE06": 1.27, "DD-PBE0": 1.27, "HISS": 1.19}, "barrier's_range_across_methods": {"eV": 0.17, "percent_of_their_mean": 14}, "zero-point_change_eV": 0.03, "other_saddles_that_slow_it": [{"over_r²SCAN's_highest_eV": {"r²SCAN": -0.06, "HSE06": -0.12, "DD-PBE0": -0.12, "HISS": -0.21}, "imaginary_wavenumber_cm⁻¹": 80, "zero-point_change_eV": 0.04, "prefactor_THz": {"100 °C": 0.24, "250 °C": 0.31, "400 °C": 0.35}}], "rates": {"100 °C": {"prefactor_THz": 0.65, "log10_of_the_rate_per_second": {"r²SCAN": -6.7, "HSE06": -5.4, "DD-PBE0": -5.4, "HISS": -4.2}, "range_in_decades": 2.5}, "250 °C": {"prefactor_THz": 0.8, "log10_of_the_rate_per_second": {"r²SCAN": -1.4, "HSE06": -0.4, "DD-PBE0": -0.4, "HISS": 0.4}, "range_in_decades": 1.9}, "400 °C": {"prefactor_THz": 0.88, "log10_of_the_rate_per_second": {"r²SCAN": 1.5, "HSE06": 2.3, "DD-PBE0": 2.3, "HISS": 3.0}, "range_in_decades": 1.5}}, "notes": ["Its rates count the other saddle given too, while the barrier and the prefactor beside them are those of r²SCAN's highest alone. A height over it is from single points at both saddles, as the search left them, with spin tested only at a narrow gap."]}], "notes": ["At the start, relaxing in HSE06 led to another structure, with a move of 0.8 Å, so that has no value."]}, {"charge": "0", "start": {"vacant_O_site_in_the_perfect_film": {"its_metals_(and_how_many_O_each_has)": "Sn at 2.02 Å (5 O), In at 2.10 Å (5 O), Zn at 2.23 Å (6 O), Zn at 2.25 Å (5 O)", "Bader_charge_e": -1.26, "electron's_potential_energy_over_the_mean_at_O_eV": 0.19}, "trapped_electrons": {"of_the_highest_filled_level": "Sn with 4 O has 27% (and gains 0.94 e)"}}, "search": "14 relaxations at neighbouring places, 10 NEBs and 10 saddles", "ionising": "It can give electrons to the conduction band. In r²SCAN the lowest such way found has its top 0.35 eV over the start. That is only an upper bound, and has no rate, since the band lies well over its true edge at this k-point.", "hops": "None with a converged saddle and its electrons trapped all the way was found within about 3.5 eV, which doesn't show that there is none.", "notes": ["The search went on past any minimum in which its electrons stayed on the same two metals, or in the same lone pair of a Sn, Sb or Ge, and counted that as its own site."]}], "note_on_the_runs": "A run of rough relaxations has up to four, with the time of all and the steps of the longest.", "run_times": ["rough r²SCAN relaxations of a search, in our DFT code, 8 runs (144 atoms): 101 to 824 s each on 4 vCPUs (AMD EPYC, Intel Xeon).", "rough r²SCAN bands, with their saddles and descents, in our DFT code, 45 runs (144 atoms): 119 to 3,496 s each on 4 vCPUs (AMD EPYC, Intel Xeon).", "r²SCAN saddle search and single point, in our DFT code, 3 runs (144 atoms): 155 to 501 s each on 8 vCPUs (AMD EPYC, Intel Xeon).", "single points in HSE06, DD-PBE0, HISS, with the search for lower states, in our DFT code, 6 runs (144 atoms): 35 to 41 s each on one H100.", "HSE06 saddle search and single point, in our DFT code, 3 runs (144 atoms): 26 to 28 s each on one H100.", "r²SCAN relaxation and single point, in our DFT code, 4 runs (144 atoms): 295 to 425 s each on 8 vCPUs (AMD EPYC, Intel Xeon).", "HSE06 relaxation and single point, in our DFT code, 3 runs (144 atoms): 21 to 22 s each on one H100.", "the whole cell's rough r²SCAN force constants, by finite differences, in our DFT code, 7 runs (144 atoms): 137 to 197 s each on one H100.", "single points in r²SCAN, HSE06, DD-PBE0, HISS, with the search for lower states, in our DFT code, 6 runs (144 atoms): 37 to 46 s each on one H100."]}